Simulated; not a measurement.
{"reaction": "SiHCl2CH3 + Al(CH3)3 → SiCl2(CH3)2 + AlH(CH3)2", "what": "Exchange of ligands in the gas: H on Si changes places with CH3 on the Al of Al(CH3)3.", "about": "One reaction of two uncharged molecules in the gas. The first is a precursor for atomic layer or chemical vapour deposition, a fragment of one or the product of its earlier exchanges, and the other a co-reactant, etchant, by-product or radical that it may meet. Such reactions run where doses overlap, and are only analogues of those on a surface. The reaction was listed by rule, so the same pair may react faster in another way, and its molecules may never have been made. Each is taken as a monomer, though some, such as BH3 and many of Al's, dimerise. Formulas show which atoms are joined, and no multiple bonds.", "method": {"program": "PySCF 2.15.1, in Gaussian basis sets with density fitting. Elements beyond Kr have scalar-relativistic core potentials, and lighter ones no relativity.", "search": "The learned potential OrbMol-v2 searched each molecule's shapes, conformers and spins. It sought the path from random guesses with the bonds half made, and by drawing the free molecules together, and followed each saddle down on both sides. Isomers of one complex are taken to interconvert freely.", "structures": "The lowest few forms of each molecule and the lowest path's saddles were relaxed in ωB97X-D3(BJ), in def2-TZVP with def2-SVP on C and H. So were that path's intermediates, and the reactants' complex and the deepest one where the potential binds them by over 34 kJ/mol, in one whole spin. That functional also gave the harmonic vibrations (by finite differences), the dipoles, the Mayer bond orders and the Hirshfeld charges, whose free atoms are spherical, spin-restricted Hartree–Fock ones.", "energies": "Single points on those structures in def2-TZVPD, with no counterpoise correction. ωB97M-V is the main method, and each molecule has the spin that is lowest in it. Open shells are unrestricted, and so is a singlet saddle, pair's complex or molecule with a partly filled d shell, where ωB97X-D3(BJ) finds that lower. Those states were tested for stability only in that functional, from which the others start. The d⁰ molecules of Cr, Ru and Os were tested too, unless a doubt says otherwise, but are taken as open shells only where all four functionals prefer that by 8 kJ/mol or more, since exact exchange favours it. Other singlet molecules are restricted and untested. r²SCAN has no exact exchange, and usually puts barriers too low. Spin–orbit coupling is left out, but for the levels of free O, OH and halogen atoms, which are from separate first-order PBE0 runs in our DFT code.", "CCSD(T)": "On restricted Hartree–Fock orbitals with a frozen core, in def2-TZVPP, plus MP2's change on going to def2-QZVPP. It isn't extrapolated to a complete basis. Transition metals' outer s and p shells, and the d shells of Ga to Br and In to I, are correlated in these valence bases with no counterpoise correction, which overbinds their saddles and complexes (by up to 26 kJ/mol, or 39%, in a few tests in MP2).", "thermal_terms": "Ideal gases at 1 bar, of rigid rotors with unscaled harmonic vibrations, each in one conformer. The entropy of modes under about 100 cm⁻¹ is damped by Grimme's formula. All the methods share these terms.", "rates": "Transition-state theory from the free reactants over each saddle, with Eckart's tunnelling. That is in series with their meeting, as hard spheres 5 Å across, and with the products' parting, by detailed balance with such a meeting (or for a single product, with its falling apart at kT/h). They're forward rates, in the limit of high pressure, with any complex in a steady state. An error of 10 kJ/mol changes one eightfold at 300 °C. The shared entropies' error can be tenfold too, and isn't in the spread."}, "known_errors": ["Against measurements on small molecules, ωB97M-V missed three of our five marks. Its reaction enthalpies are off by 7 kJ/mol on average (8%) in 27 cases with no transition metal, which passed, and by 20 (24%) in 14 with one, which missed. Its 16 rates of abstraction are off threefold on average, which passed. Its 12 other rates are off twentyfold, and their changes between like cases by 106%, which missed. The worst are its only two of transition metals: Ti(NMe2)4 with NH3 is ten million times too slow, for no known reason, and Fe(CO)4 with H2, which changes spin, 20,000 times too fast. Its 20 activation energies are off by 7 kJ/mol (42%), which missed. In that order CCSD(T), which lacks that Ti case, is off by 6%, 16%, elevenfold, eightfold and 21%. Four more cases have no calculated rate. Nearly all the rates are of silanes and germanes, and none is of Mo, W, Ru, Rh or Ir, nor of an exchange between centres, a silylation, an addition to an oxo or a transfer of O.", "In 47 random cases with a rate, most of them small, a separate search from other random starts gave one over ten times higher in 1 (2%), by 300,000 times, and over ten times lower in 2.", "DFT refines only the potential's lowest saddle for a stage, unless that fails. "], "molecules": {"SiHCl2CH3": {"spin": "singlet", "reacting_bonds": ["Si–H 1.48 Å, order 0.94"], "charges_e": ["Si +0.36"], "dipole_D": 2.09, "symmetry_number": 1}, "Al(CH3)3": {"spin": "singlet", "reacting_bonds": ["Al–C 1.96 Å, order 1.05"], "dipole_D": 0.01, "symmetry_number": 6}, "SiCl2(CH3)2": {"spin": "singlet", "reacting_bonds": ["Si–C 1.85 Å, order 1.16"], "charges_e": ["Si +0.38"], "dipole_D": 2.48, "symmetry_number": 2}, "AlH(CH3)2": {"spin": "singlet", "reacting_bonds": ["Al–H 1.59 Å, order 0.94"], "charges_e": ["Al +0.55"], "dipole_D": 0.75, "symmetry_number": 2}}, "reaction_enthalpy_at_298_K_kJ_mol": {"ωB97M-V": -15.0, "PW6B95-D3(BJ)": -13.0, "PBE0-D3(BJ)": -14.6, "r²SCAN-D4": -13.3, "CCSD(T)": -13.1, "range": "2.0 kJ/mol, 14% of their mean size", "signs": "agree"}, "of_which_zero_point_kJ_mol": -0.9, "reaction_entropy_at_298_K_J_mol_K": -6.5, "ωB97M-V_reaction_free_energy_at_1_bar_kJ_mol": {"100 °C": -12.9, "200 °C": -12.7, "300 °C": -12.7, "400 °C": -12.7}, "paths": [{"whole_spin": "singlet", "tries": 128, "path": "The lowest found. A lower one may exist.", "stages": [{"saddle_between": "the reactants' complex and the products' complex, by descents on the potential, whose saddle is like this one", "imaginary_mode_cm-1": "117i", "enthalpy_over_the_free_reactants_at_298_K_kJ_mol": {"ωB97M-V": 81.9, "PW6B95-D3(BJ)": 71.1, "PBE0-D3(BJ)": 66.2, "r²SCAN-D4": 69.2, "CCSD(T)": 85.2, "range": "19.0 kJ/mol, 25% of their mean size", "signs": "agree"}, "of_which_zero_point_kJ_mol": 11.6, "entropy_at_298_K_J_mol_K": -198.0, "parting": ["Si–H 1.61 Å, order 0.50", "Al–C 2.11 Å, order 0.55"], "forming": ["Si–C 2.16 Å, order 0.63", "Al–H 1.68 Å, order 0.41"], "other_bonds_between_the_two": ["Si–Al 2.61 Å, order 0.31"], "charge_on_the_first_reactants_atoms_e": -0.12, "structure_Å": "C 0.00 0.00 0.00; H 0.19 -0.21 -1.06; H 0.95 -0.03 0.55; H -0.65 -0.79 0.40; Si -0.84 1.63 0.29; H 0.35 2.59 0.81; Cl -1.20 1.65 2.38; Cl -2.89 1.53 -0.16; Al 0.90 3.36 -0.58; C 2.60 2.52 -1.03; H 2.98 2.89 -2.00; H 3.37 2.72 -0.28; H 2.50 1.42 -1.12; C 0.48 5.25 -0.42; H -0.54 5.41 -0.02; H 0.53 5.75 -1.40; H 1.18 5.78 0.25; C -0.68 2.52 -1.68; H -1.02 1.57 -2.12; H -1.48 3.26 -1.80; H 0.13 2.80 -2.39"}], "lowest_complexes_found": [{"what": "the products' complex", "enthalpy_over_the_free_reactants_at_298_K_kJ_mol": {"ωB97M-V": -51.7, "PW6B95-D3(BJ)": -51.5, "PBE0-D3(BJ)": -53.0, "r²SCAN-D4": -49.8, "range": "3.2 kJ/mol, 6% of their mean size", "signs": "agree"}, "entropy_at_298_K_J_mol_K": -167.0, "parting": ["Si–H 3.20 Å, order 0.03", "Al–C 4.14 Å, order 0.00"], "forming": ["Si–C 1.84 Å, order 1.19", "Al–H 1.61 Å, order 0.89"], "other_bonds_between_the_two": ["Cl–Al 2.56 Å, order 0.31"], "charge_on_the_first_reactants_atoms_e": 0.06}, {"what": "the reactants' complex", "enthalpy_over_the_free_reactants_at_298_K_kJ_mol": {"ωB97M-V": -27.3, "PW6B95-D3(BJ)": -28.6, "PBE0-D3(BJ)": -27.8, "r²SCAN-D4": -26.1, "range": "2.5 kJ/mol, 9% of their mean size", "signs": "agree"}, "entropy_at_298_K_J_mol_K": -161.4, "parting": ["Si–H 1.47 Å, order 0.94", "Al–C 1.97 Å, order 1.02"], "forming": ["Si–C 3.60 Å, order 0.02", "Al–H 3.36 Å, order 0.00"], "other_bonds_between_the_two": ["Cl–Al 2.63 Å, order 0.25"], "charge_on_the_first_reactants_atoms_e": 0.21}]}], "rates": {"°C": [100, 200, 300, 400], "log10_rate_constant_cm3_per_molecule_and_s": {"ωB97M-V": [-28.2, -25.6, -23.8, -22.6], "PW6B95-D3(BJ)": [-26.7, -24.4, -22.9, -21.7], "PBE0-D3(BJ)": [-26.0, -23.8, -22.4, -21.4], "r²SCAN-D4": [-26.4, -24.2, -22.7, -21.6], "CCSD(T)": [-28.7, -25.9, -24.1, -22.8], "range": [2.7, 2.1, 1.7, 1.4]}, "ωB97M-V_log10_chance_per_collision": [-18.7, -16.1, -14.4, -13.2], "ωB97M-V_limited_at_300_°C_by": "a saddle", "ωB97M-V_tunnelling_factor_at_the_highest_saddle": [1.0, 1.0, 1.0, 1.0]}, "run_times": ["search over shapes, conformers and spins, with the learned potential OrbMol-v2, 4 runs (8 to 13 atoms): 15 to 26 s each on 4 vCPUs (AMD EPYC).", "ωB97X-D3(BJ) relaxations and vibrations, and single points in four functionals, in PySCF, 3 runs (8 to 13 atoms): 106 to 320 s each on 4 vCPUs (AMD EPYC).", "ωB97X-D3(BJ) relaxations and vibrations, and single points in four functionals, in PySCF (11 atoms): 169 s on 8 vCPUs (Intel Xeon).", "search for a reaction's path, with the learned potential OrbMol-v2, 2 runs (21 atoms): 700 to 876 s each on 16 vCPUs (AMD EPYC).", "ωB97X-D3(BJ) saddle search and vibrations, and single points in four functionals, in PySCF (21 atoms): 2,016 s on 8 vCPUs (AMD EPYC).", "ωB97X-D3(BJ) relaxation of a complex, its vibrations, and single points in four functionals, in PySCF, 2 runs (21 atoms): 2,035 to 2,076 s each on 8 vCPUs (AMD EPYC).", "CCSD(T) in a triple-zeta basis, and MP2 in that and a quadruple-zeta one, in PySCF (21 atoms): 2,559 s on 32 vCPUs (AMD EPYC).", "CCSD(T) in a triple-zeta basis, and MP2 in that and a quadruple-zeta one, in PySCF, 3 runs (8 to 13 atoms): 189 to 628 s each on 8 vCPUs (AMD EPYC).", "CCSD(T) in a triple-zeta basis, and MP2 in that and a quadruple-zeta one, in PySCF (10 atoms): 158 s on 4 vCPUs (AMD EPYC)."]}